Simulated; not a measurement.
{"material": "F-43m BP(110) on I4₁/a SrAu₂O₄(112)", "family": "junctions of semiconductors and insulators", "design": {"substrate": "SrAu2O4", "film": "BP", "fit": 1}, "method": "One abrupt interface between two stoichiometric slabs in vacuum, at 0 K, with the film strained to the substrate. Indices are on the axes of each space group's standard setting. Each crystal was relaxed beforehand in r²SCAN+rVV10 in VASP. The learned potential PET-MAD ranked its faces and endings, and with D3 chose the arrangement, and but for magnetic metals and some other magnets set the film's thinning and inner displacements and each slab's far face, which DFT holds as they are. r²SCAN+rVV10 in our DFT code (PAW, 480 eV, dipole correction) relaxed up to 6 Å on each side of the interface, and the same atoms of each slab alone, for up to three pairs of endings. The values are those of the pair with the highest work of separation less the cost of its two cuts, which is the potential's less what the bare slabs gain in DFT. Band edges are those of the unstrained bulk crystals in HSE06, plus any spin–orbit shift from r²SCAN in VASP, lined up by the atoms' potentials in each slab's middle, and followed to the interface along any field there.", "check_against_measurements": {"summary": "The valence offsets were compared with published measurements on 103 pairs, whatever face was measured, and the conduction offsets on 40, many of them derived from measured gaps. They were 0.91 and 0.93 eV off (root mean square). Half of the valence offsets were within 0.38 eV, but 19 missed by over 1 eV, and the worst by 3.9 eV. Sorted afterwards, those with a face that is said to be made neutral by a partly filled plane, or with a warning of a field, did no better than predicting no change, and those with a gap of over 6 eV were about 1.2 eV off. The work and the dipole are unchecked. About a fifth of the library was added after this comparison: most of its magnets, ordered alloys and semimetals, every crystal of over 24 atoms, and those with Pr, Nd or a noble gas.", "properties": {"valence offset": {"bar": "missed, with a mean error in a change of 0.92 eV, against a bar of 0.35 and 1.76 for predicting no change", "least_change_taken_as_resolved": "0.95 eV"}, "conduction offset": {"bar": "missed, with a mean error in a change of 0.70 eV, against a bar of 0.35 and 1.42 for predicting no change", "least_change_taken_as_resolved": "0.95 eV"}}}, "known_limit": "Our DFT code often warns that a k-mesh, which is shifted off Γ, lacks the crystal's symmetry. For 107 bulk crystals with that warning, the HSE06 gaps were within 0.1 eV of VASP's. Its effect on the slabs is untested.", "warnings": ["Nothing tests how far the two crystals would react in time, or whether this interface could be grown. Other faces, endings or oxygen contents can give very different values."], "caution": "Some of these results are doubtful; see the notes after them.", "substrate": {"formula": "SrAu2O4", "space_group": "I4_1/a", "lattice_lengths_A": [6.176, 6.176, 10.201], "face": "(112)", "cells_in_the_ending": 1, "outer_planes_before_relaxing": "AuO, O at 0.5 Å, O at 0.9 Å, Sr₂Au₂O₂ at 1.7 Å (the cut goes through a plane of Au₂O₂, and leaves it partly filled, with AuO)", "on_the_relaxed_bare_face": "each element's outermost atom lies at a depth of 0.0 Å for O, 0.4 Å for Au and 1.5 Å for Sr", "hse06_gap_eV": 3.13, "r2scan_rvv10_gap_without_spin_orbit_coupling_eV": 1.93, "spin_orbit_coupling_included": true, "bare_ionisation_energy_eV": 7.49, "bare_electron_affinity_eV": 4.36}, "film": {"formula": "BP", "space_group": "F-43m", "lattice_lengths_A": [4.527, 4.527, 4.527], "face": "(110)", "cells_in_the_ending": 1, "outer_planes_before_relaxing": "BP, BP at 1.6 Å", "on_the_relaxed_bare_face": "each element's outermost atom lies at a depth of 0.0 Å for P and 0.5 Å for B", "note": "The lattice lengths are the unstrained crystal's, and the bare levels the strained film's.", "hse06_gap_eV": 1.95, "r2scan_rvv10_gap_without_spin_orbit_coupling_eV": 1.38, "spin_orbit_coupling_included": false, "bare_ionisation_energy_eV": 6.14, "bare_electron_affinity_eV": 4.19}, "fit": "4 cells of BP(110) on 1 of SrAu₂O₄(112), with [1-10] along [11-1], in 58.6 Å² and 196 atoms; the film is strained by +4.9% and −3.5% in the plane and +0.6% along its normal", "values": {"valence_offset_eV": 0.21, "conduction_offset_eV": -0.97, "work_of_separation_J_per_m2": 3.2, "shortest_distance_across_A": 1.39, "interface_dipole_eV": -1.15, "alignment": "straddling (type I), with the lower conduction edge in BP and the higher valence edge in BP"}, "standard_errors": {}, "definitions": {"valence_offset_eV": "The film's valence edge less the substrate's.", "conduction_offset_eV": "The film's conduction edge less the substrate's.", "work_of_separation_J_per_m2": "The energy to part the interface into two relaxed slabs, with the film still strained.", "shortest_distance_across_A": "The shortest distance between an atom of the substrate and one of the film.", "interface_dipole_eV": "How far joining raises the film's levels against the substrate's, from where a common vacuum level puts them."}, "search": ["the learned potential PET-MAD, with D3's dispersion, relaxed 32 placings, and has a work of separation of 3.26 J/m² for this one", "SrAu₂O₄ ends, before relaxing and in one cell of its face, in AuO, O at 0.5 Å, O at 0.9 Å, Sr₂Au₂O₂ at 1.7 Å (the cut goes through a plane of Au₂O₂, and leaves it partly filled, with AuO)", "BP ends, before relaxing and in one cell of its face, in BP, BP at 1.6 Å"], "other_endings": [], "bonding": "shortest distance across 1.39 Å (B–O, the film's atom first); contacts within 1.17 times their covalent radii and 0.7 Å of both atoms' shortest: B–O 3.4 per nm² at 1.39–1.41 Å, P–O 3.4 per nm² at 1.59–1.66 Å, B–Au 1.7 per nm² at 2.10 Å, P–Au 3.4 per nm² at 2.35–2.45 Å, P–Sr 1.7 per nm² at 3.16 Å", "structure": {"cell_A": [[6.714, 0.0, 0.0], [0.0, 8.734, 0.0], [0.0, 0.0, 56.0]], "symbols": "Au O O O O Sr Sr Au Au O O O O Au Au O O O O Sr Sr Au Au O O O O Au Au O O O O Sr Sr Au Au O O O O Au Au O O O O Sr Sr Au Au O O O O Au Au O O O O Sr Sr Au Au O O O O Au Au O O O O Sr Sr Au Au O O O O Au B P B P B P B P B P B P B P B P B P B P B P B P B P B P B P B P B P B P B P B P B P B P B P B P B P B P B P B P B P B P B P B P B P B P B P B P B P B P B P B P B P B P B P B P B P B P B P B P B P B P B P B P B P B P B P B P", "substrate_atoms": 84, "positions_from_the_learned_potential_A": [[2.61, 5.67, 7.26], [3.78, 4.12, 6.95], [4.52, 0.53, 7.57], [6.04, 6.73, 7.8], [1.69, 4.52, 8.57], [2.65, 2.08, 8.37], [5.8, 4.29, 8.44], [1.0, 7.52, 8.48], [4.37, 7.58, 8.49], [0.13, 1.97, 8.73], [2.68, 8.35, 9.24], [4.19, 5.89, 9.68], [4.53, 2.78, 10.06], [5.75, 1.17, 10.15], [2.31, 5.42, 10.26], [0.12, 8.26, 10.27], [0.45, 4.97, 10.81], [2.07, 2.49, 11.09], [4.68, 0.35, 11.7], [5.44, 6.61, 11.78], [2.1, 0.03, 11.77], [3.75, 3.28, 11.83], [0.39, 3.28, 11.85], [2.84, 6.27, 11.98], [5.43, 4.07, 12.6], [0.32, 1.6, 12.95], [0.7, 7.13, 13.39], [1.81, 5.46, 13.49], [5.17, 1.09, 13.49], [2.92, 3.78, 13.59], [3.3, 0.58, 14.04], [4.91, 6.85, 14.39], [0.79, 4.66, 15.03], [1.55, 2.18, 15.15], [4.91, 4.37, 15.15], [6.59, 7.64, 15.15], [3.23, 7.64, 15.15], [5.67, 1.89, 15.27], [1.55, 8.44, 15.92], [3.16, 5.97, 16.26], [3.54, 2.77, 16.71], [4.65, 1.09, 16.81], [1.29, 5.46, 16.81], [5.76, 8.15, 16.91], [6.14, 4.95, 17.36], [1.03, 2.48, 17.7], [3.63, 0.3, 18.35], [4.39, 6.55, 18.47], [1.03, -0.0, 18.47], [2.71, 3.28, 18.47], [6.07, 3.28, 18.47], [1.79, 6.25, 18.59], [4.39, 4.07, 19.24], [6.0, 1.6, 19.58], [6.38, 7.13, 20.03], [0.78, 5.46, 20.13], [4.13, 1.09, 20.13], [1.88, 3.78, 20.23], [2.27, 0.58, 20.68], [3.87, 6.85, 21.02], [6.47, 4.68, 21.68], [0.52, 2.24, 21.82], [3.89, 4.34, 21.83], [5.55, 7.65, 21.77], [2.2, 7.64, 21.76], [4.58, 1.93, 21.89], [0.51, 8.45, 22.49], [2.13, 5.96, 22.87], [2.51, 2.86, 23.54], [3.59, 1.13, 23.45], [0.29, 5.48, 23.49], [4.69, 8.16, 23.51], [5.14, 4.93, 24.06], [6.34, 2.29, 24.07], [2.56, 0.17, 24.85], [3.29, 6.49, 25.0], [0.06, 0.02, 24.93], [1.71, 3.52, 25.42], [5.42, 3.42, 25.33], [0.81, 6.31, 25.23], [4.45, 4.67, 26.72], [5.85, 1.95, 26.7], [5.19, 7.59, 27.22], [2.94, 1.39, 26.51], [4.41, 0.8, 48.6], [2.74, 1.7, 49.05], [2.74, 2.75, 47.32], [4.41, 8.17, 47.29], [4.41, 0.57, 45.67], [2.73, 1.64, 45.68], [2.73, 2.75, 44.07], [4.41, 8.19, 44.07], [4.41, 0.56, 42.46], [2.73, 1.64, 42.46], [2.73, 2.75, 40.85], [4.41, 8.19, 40.85], [4.41, 0.56, 39.24], [2.73, 1.64, 39.24], [2.73, 2.75, 37.63], [4.41, 8.19, 37.63], [4.41, 0.56, 36.02], [2.73, 1.64, 36.02], [2.73, 2.75, 34.41], [4.41, 8.19, 34.41], [4.41, 0.56, 32.79], [2.73, 1.64, 32.82], [2.73, 2.77, 31.24], [4.42, 8.17, 31.19], [4.42, 0.58, 29.62], [2.73, 1.66, 29.68], [2.79, 2.74, 28.12], [3.96, 8.53, 27.9], [4.41, 5.17, 48.6], [2.74, 6.07, 49.05], [2.74, 7.11, 47.32], [4.41, 3.81, 47.29], [4.41, 4.93, 45.67], [2.73, 6.01, 45.68], [2.73, 7.11, 44.07], [4.41, 3.82, 44.07], [4.41, 4.93, 42.46], [2.73, 6.01, 42.46], [2.73, 7.11, 40.85], [4.41, 3.82, 40.85], [4.41, 4.93, 39.24], [2.73, 6.01, 39.24], [2.73, 7.11, 37.63], [4.41, 3.82, 37.63], [4.41, 4.93, 36.02], [2.73, 6.01, 36.02], [2.73, 7.11, 34.41], [4.41, 3.82, 34.41], [4.42, 4.94, 32.81], [2.73, 6.0, 32.81], [2.73, 7.1, 31.21], [4.41, 3.84, 31.2], [4.42, 4.96, 29.59], [2.72, 5.99, 29.57], [2.58, 7.36, 28.31], [4.42, 3.81, 28.06], [1.06, 0.8, 48.6], [6.09, 1.7, 49.05], [6.09, 2.75, 47.32], [1.06, 8.17, 47.29], [1.05, 0.57, 45.67], [6.09, 1.64, 45.68], [6.09, 2.75, 44.07], [1.05, 8.19, 44.07], [1.05, 0.56, 42.46], [6.09, 1.64, 42.46], [6.09, 2.75, 40.85], [1.05, 8.19, 40.85], [1.05, 0.56, 39.24], [6.09, 1.64, 39.24], [6.09, 2.75, 37.63], [1.05, 8.19, 37.63], [1.05, 0.56, 36.02], [6.09, 1.64, 36.02], [6.09, 2.75, 34.41], [1.05, 8.19, 34.41], [1.05, 0.57, 32.81], [6.09, 1.65, 32.79], [6.09, 2.75, 31.18], [1.06, 8.19, 31.21], [1.06, 0.58, 29.62], [6.1, 1.63, 29.58], [6.08, 2.67, 27.9], [1.05, 8.29, 27.89], [1.06, 5.17, 48.6], [6.09, 6.07, 49.05], [6.09, 7.11, 47.32], [1.06, 3.81, 47.29], [1.05, 4.93, 45.67], [6.09, 6.01, 45.68], [6.09, 7.11, 44.07], [1.05, 3.82, 44.07], [1.05, 4.93, 42.46], [6.09, 6.01, 42.46], [6.09, 7.11, 40.85], [1.05, 3.82, 40.85], [1.05, 4.93, 39.24], [6.09, 6.01, 39.24], [6.09, 7.11, 37.63], [1.05, 3.82, 37.63], [1.05, 4.93, 36.02], [6.09, 6.01, 36.02], [6.09, 7.11, 34.41], [1.05, 3.82, 34.41], [1.05, 4.93, 32.78], [6.09, 6.0, 32.8], [6.11, 7.11, 31.19], [1.05, 3.83, 31.14], [1.06, 4.91, 29.46], [6.09, 6.0, 29.55], [6.21, 7.23, 28.07], [1.12, 3.73, 27.8]], "relaxed_positions_A": [[2.61, 5.67, 7.26], [3.78, 4.12, 6.95], [4.52, 0.53, 7.57], [6.04, 6.73, 7.8], [1.69, 4.52, 8.57], [2.65, 2.08, 8.37], [5.8, 4.29, 8.44], [1.0, 7.52, 8.48], [4.37, 7.58, 8.49], [0.13, 1.97, 8.73], [2.68, 8.35, 9.24], [4.19, 5.89, 9.68], [4.53, 2.78, 10.06], [5.75, 1.17, 10.15], [2.31, 5.42, 10.26], [0.12, 8.26, 10.27], [0.45, 4.97, 10.81], [2.07, 2.49, 11.09], [4.68, 0.35, 11.7], [5.44, 6.61, 11.78], [2.1, 0.03, 11.77], [3.75, 3.28, 11.83], [0.39, 3.28, 11.85], [2.84, 6.27, 11.98], [5.43, 4.07, 12.6], [0.32, 1.6, 12.95], [0.7, 7.13, 13.39], [1.81, 5.46, 13.49], [5.17, 1.09, 13.49], [2.92, 3.78, 13.59], [3.3, 0.58, 14.04], [4.91, 6.85, 14.39], [0.79, 4.66, 15.03], [1.55, 2.18, 15.15], [4.91, 4.37, 15.15], [6.59, 7.64, 15.15], [3.23, 7.64, 15.15], [5.67, 1.89, 15.27], [1.55, 8.44, 15.92], [3.16, 5.97, 16.26], [3.54, 2.77, 16.71], [4.65, 1.09, 16.81], [1.29, 5.46, 16.81], [5.76, 8.15, 16.91], [6.14, 4.95, 17.36], [1.03, 2.48, 17.7], [3.63, 0.3, 18.35], [4.39, 6.55, 18.47], [1.03, 0.0, 18.47], [2.71, 3.28, 18.47], [6.07, 3.28, 18.47], [1.79, 6.25, 18.59], [4.39, 4.07, 19.24], [6.0, 1.6, 19.58], [6.38, 7.13, 20.03], [0.78, 5.46, 20.13], [4.13, 1.09, 20.13], [1.88, 3.78, 20.23], [2.27, 0.58, 20.68], [3.87, 6.85, 21.02], [6.48, 4.7, 21.69], [0.52, 2.24, 21.79], [3.9, 4.34, 21.8], [5.55, 7.65, 21.76], [2.2, 7.64, 21.76], [4.6, 1.94, 21.88], [0.51, 8.45, 22.48], [2.14, 5.96, 22.86], [2.52, 2.87, 23.55], [3.59, 1.14, 23.43], [0.3, 5.49, 23.49], [4.7, 8.17, 23.5], [5.15, 4.95, 24.05], [6.36, 2.34, 24.06], [2.56, 0.2, 24.84], [3.32, 6.52, 24.93], [0.06, 0.06, 24.88], [1.76, 3.49, 25.44], [5.42, 3.44, 25.32], [0.82, 6.28, 25.25], [4.45, 4.71, 26.74], [5.89, 1.94, 26.67], [5.15, 7.58, 27.21], [2.95, 1.4, 26.51], [4.43, 0.78, 48.61], [2.75, 1.68, 49.06], [2.75, 2.72, 47.32], [4.42, 8.15, 47.3], [4.42, 0.55, 45.68], [2.74, 1.62, 45.69], [2.74, 2.73, 44.08], [4.42, 8.17, 44.08], [4.42, 0.54, 42.46], [2.74, 1.62, 42.46], [2.74, 2.73, 40.85], [4.42, 8.17, 40.85], [4.42, 0.54, 39.24], [2.74, 1.62, 39.24], [2.74, 2.73, 37.63], [4.42, 8.17, 37.63], [4.42, 0.54, 36.02], [2.74, 1.62, 36.02], [2.74, 2.73, 34.41], [4.42, 8.17, 34.41], [4.42, 0.54, 32.8], [2.74, 1.62, 32.82], [2.73, 2.74, 31.24], [4.43, 8.15, 31.19], [4.44, 0.56, 29.63], [2.75, 1.64, 29.67], [2.82, 2.74, 28.13], [3.99, 8.54, 27.91], [4.43, 5.15, 48.61], [2.75, 6.05, 49.06], [2.75, 7.09, 47.32], [4.42, 3.78, 47.3], [4.42, 4.91, 45.68], [2.74, 5.99, 45.69], [2.74, 7.09, 44.08], [4.42, 3.8, 44.08], [4.42, 4.91, 42.46], [2.74, 5.99, 42.46], [2.74, 7.09, 40.85], [4.42, 3.8, 40.85], [4.42, 4.91, 39.24], [2.74, 5.99, 39.24], [2.74, 7.09, 37.63], [4.42, 3.8, 37.63], [4.42, 4.91, 36.02], [2.74, 5.99, 36.02], [2.74, 7.09, 34.41], [4.42, 3.8, 34.41], [4.42, 4.91, 32.81], [2.74, 5.98, 32.81], [2.73, 7.09, 31.22], [4.42, 3.81, 31.2], [4.41, 4.94, 29.6], [2.72, 5.97, 29.58], [2.57, 7.37, 28.35], [4.44, 3.82, 28.05], [1.07, 0.78, 48.61], [6.1, 1.68, 49.06], [6.1, 2.72, 47.32], [1.07, 8.15, 47.3], [1.06, 0.55, 45.68], [6.1, 1.62, 45.69], [6.1, 2.73, 44.08], [1.06, 8.17, 44.08], [1.06, 0.54, 42.46], [6.1, 1.62, 42.46], [6.1, 2.73, 40.85], [1.06, 8.17, 40.85], [1.06, 0.54, 39.24], [6.1, 1.62, 39.24], [6.1, 2.73, 37.63], [1.06, 8.17, 37.63], [1.06, 0.54, 36.02], [6.1, 1.62, 36.02], [6.1, 2.73, 34.41], [1.06, 8.17, 34.41], [1.06, 0.55, 32.81], [6.1, 1.63, 32.79], [6.1, 2.73, 31.17], [1.07, 8.17, 31.2], [1.08, 0.54, 29.61], [6.12, 1.62, 29.56], [6.09, 2.66, 27.87], [1.03, 8.25, 27.84], [1.07, 5.15, 48.61], [6.1, 6.05, 49.06], [6.1, 7.09, 47.32], [1.07, 3.78, 47.3], [1.06, 4.91, 45.68], [6.1, 5.99, 45.69], [6.1, 7.09, 44.08], [1.06, 3.8, 44.08], [1.06, 4.91, 42.46], [6.1, 5.99, 42.46], [6.1, 7.09, 40.85], [1.06, 3.8, 40.85], [1.06, 4.91, 39.24], [6.1, 5.99, 39.24], [6.1, 7.09, 37.63], [1.06, 3.8, 37.63], [1.06, 4.91, 36.02], [6.1, 5.99, 36.02], [6.1, 7.09, 34.41], [1.06, 3.8, 34.41], [1.06, 4.91, 32.78], [6.1, 5.98, 32.8], [6.11, 7.09, 31.19], [1.05, 3.81, 31.14], [1.07, 4.9, 29.45], [6.08, 5.98, 29.56], [6.18, 7.19, 28.06], [1.14, 3.71, 27.8]], "largest_force_eV_per_A": 0.055}, "notes_on_the_results": {"warnings": ["The slab of SrAu₂O₄ carries a field, by which its levels are put 0.14 eV lower at the interface than in its middle. The values are less sure for that.", "Alone, the slab of SrAu₂O₄ has states deep in its gap, as a face that isn't fully reconstructed does. Its bare levels, the dipole and the work may therefore be far from a real surface's, and so may the line-up where the crystals hardly bond.", "Alone, the slab of BP has states deep in its gap, as a face that isn't fully reconstructed does. Its bare levels, the dipole and the work may therefore be far from a real surface's, and so may the line-up where the crystals hardly bond.", "The joined cell has next to no gap in r²SCAN, so the offsets depend on how the states there are filled.", "The joined cell has rearranged, moving an atom of O in SrAu₂O₄ by 1.5 Å, and another search could end elsewhere.", "The crystals have begun to react or mix, and the values include that. These atoms have lost at least half of their shortest bonds to their own crystal, and are bonded to the other: 1 Au of SrAu₂O₄ (from O to P), 1 O of SrAu₂O₄ (from Au to P), 1 O of SrAu₂O₄ (from Au to B) and 1 Au of SrAu₂O₄ (from O to B).", "Alone, the slab of SrAu₂O₄ has rearranged, moving an atom of O by 1.2 Å. Its bare levels are that slab's, and the work is measured against it."]}, "run_times": ["structure search with the learned potential PET-MAD and D3 (196 atoms): 630 s on 16 vCPUs (AMD EPYC).", "r²SCAN+rVV10 potentials and edges of a bulk crystal in our DFT code, 2 runs (2 to 14 atoms): 6 to 7 s each on 16 vCPUs (AMD EPYC, Intel Xeon).", "HSE06 band edges of a bulk crystal in our DFT code, 2 runs (2 to 14 atoms): 7 to 14 s each on 16 vCPUs (AMD EPYC, Intel Xeon).", "r²SCAN+rVV10 relaxation of a slab in our DFT code, 3 runs (84 to 196 atoms): 55 to 444 s each on 16 vCPUs (AMD EPYC, Intel Xeon).", "r²SCAN+rVV10 single point of a slab in our DFT code, 3 runs (84 to 196 atoms): 71 to 535 s each on 16 vCPUs (AMD EPYC, Intel Xeon)."]}